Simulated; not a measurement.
{"material": "R-3m Sb(0001) on R-3c Fe₂O₃(0001)", "family": "metals on semiconductors and insulators", "design": {"substrate": "Fe2O3", "film": "Sb", "fit": 1}, "method": "One abrupt interface between two stoichiometric slabs in vacuum, at 0 K, with the film strained to the substrate. Indices are on the axes of each space group's standard setting. Each crystal was relaxed beforehand in r²SCAN+rVV10 in VASP. The learned potential PET-MAD ranked its faces and endings, and with D3 chose the arrangement, and but for magnetic metals and some other magnets set the film's thinning and inner displacements and each slab's far face, which DFT holds as they are. r²SCAN+rVV10 in our DFT code (PAW, 480 eV, dipole correction) relaxed up to 6 Å on each side of the interface, and the same atoms of each slab alone, for up to three pairs of endings. The values are those of the pair with the highest work of separation less the cost of its two cuts, which is the potential's less what the bare slabs gain in DFT. Band edges are those of the unstrained bulk crystals in HSE06, plus any spin–orbit shift from r²SCAN in VASP, lined up by the atoms' potentials in each slab's middle, and followed to the interface along any field there.", "check_against_measurements": {"summary": "The barriers were compared with published measurements on 249 pairs, whatever face was measured and with a pair's two barriers related by its measured gap, and were 0.45 eV off for electrons and 0.53 for holes (root mean square), with the largest misses on wide gaps. Their differences between two substrates under one metal beat predicting none, though for electrons only narrowly without the gaps of over 5 eV, but those between two metals on one substrate didn't: they were 0.44 eV off against 0.38, though 70% of those measured at 0.2 eV or more had the right sign. The works were compared with those of 62 pairs, mostly from liquid drops on ceramics or glass and then raised by 28% (the median by which the solid metals' calculated surface energies exceed their liquids' measured surface tensions), and were 0.76 J/m² too high on average, most of all on nitrides, SiC and diamond, and their differences were worse than predicting none (1.04 against 0.54 J/m²). The dipole is unchecked. Where two metals' barriers were calculated to differ by 0.65 eV or more, the measured difference was typically a third of that, so a ranking of metals is the calculation's, and may not hold in real contacts. The 25 electron barriers that were calculated at 0.6 eV or less, with 1.5 eV or more for holes, were 0.5 eV too low on average. About a fifth of the library was added after this comparison: most of its magnets, ordered alloys and semimetals, every crystal of over 24 atoms, and those with Pr, Nd or a noble gas. Eleven electron barriers with those metals, seven of them Cr's, were then 0.77 eV off, or 0.43 without Cr on BN, which was 2.2 eV too low. Three more were stopped unfinished.", "properties": {"electron barrier": {"bar": "missed, with an error in a change of substrate of 0.63 eV, against a bar of 0.40 and 1.31 for predicting no change", "least_change_taken_as_resolved": "0.65 eV"}, "hole barrier": {"bar": "missed, with an error in a change of substrate of 0.80 eV, against a bar of 0.40 and 1.71 for predicting no change", "least_change_taken_as_resolved": "0.8 eV"}}, "failed": {"a barrier's change between two metals on one substrate": "an error of 0.44 eV, against a bar of 0.40 and 0.38 for predicting no change", "work of separation": "an error in a change of 1.04 J/m², against a bar of 0.45 and 0.54 for predicting no change"}}, "known_limit": "Against measurements of liquid metals on crystals with a gap, this method's works of separation did worse than predicting no change. They are those of ideal, clean faces, and can be many times the measured ones, above all on diamond, SiC and nitrides. Our DFT code often warns that a k-mesh, which is shifted off Γ, lacks the crystal's symmetry. For 107 bulk crystals with that warning, the HSE06 gaps were within 0.1 eV of VASP's. Its effect on the slabs is untested.", "warnings": ["HSE06 can miss a magnet's gap by over 1 eV. It makes those of iron(III)'s and chromium(III)'s oxides too wide, and those of manganese(II)'s compounds too narrow.", "Nothing tests how far the two crystals would react in time, or whether this interface could be grown. Other faces, endings or oxygen contents can give very different values."], "caution": "Some of these results are doubtful; see the notes after them.", "substrate": {"formula": "Fe2O3", "space_group": "R-3c", "lattice_lengths_A": [4.993, 4.993, 13.698], "face": "(0001)", "cells_in_the_ending": 1, "outer_planes_before_relaxing": "Fe, O₃ at 0.8 Å, Fe at 1.7 Å, Fe at 2.3 Å", "on_the_relaxed_bare_face": "each element's outermost atom lies at a depth of 0.0 Å for Fe and 0.3 Å for O", "space_group_note": "The group is that without the spins. The cell was relaxed in a magnetic order of lower symmetry.", "hse06_gap_eV": 3.44, "r2scan_rvv10_gap_without_spin_orbit_coupling_eV": 1.54, "spin_orbit_coupling_included": false, "bare_ionisation_energy_eV": 5.93, "bare_electron_affinity_eV": 2.49}, "film": {"formula": "Sb", "space_group": "R-3m", "lattice_lengths_A": [4.33, 4.33, 11.337], "face": "(0001)", "cells_in_the_ending": 1, "outer_planes_before_relaxing": "Sb, Sb at 1.5 Å", "note": "The lattice lengths are the unstrained crystal's, and the bare levels the strained film's.", "bare_work_function_eV": 4.25}, "fit": "4 cells of Sb(0001) on 3 of Fe₂O₃(0001), with [11-20] along [10-10], in 64.8 Å² and 182 atoms; the film is strained by −0.1% and −0.1% in the plane and +0.2% along its normal", "values": {"electron_barrier_eV": 1.58, "hole_barrier_eV": 1.86, "work_of_separation_J_per_m2": 0.63, "shortest_distance_across_A": 2.67, "interface_dipole_eV": 0.18}, "standard_errors": {"electron_barrier_eV": 0.08, "hole_barrier_eV": 0.08, "interface_dipole_eV": 0.08}, "definitions": {"electron_barrier_eV": "The substrate's conduction edge less the Fermi level.", "hole_barrier_eV": "The Fermi level less the substrate's valence edge.", "work_of_separation_J_per_m2": "The energy to part the interface into two relaxed slabs, with the film still strained.", "shortest_distance_across_A": "The shortest distance between an atom of the substrate and one of the film.", "interface_dipole_eV": "How far joining raises the film's levels against the substrate's, from where a common vacuum level puts them.", "standard_errors": "Rough allowances for tied endings, a field in a slab, charge in r²SCAN's bands or a semimetal's gap on the k-mesh. They aren't statistical, and leave out the method's own error."}, "search": ["the learned potential PET-MAD, with D3's dispersion, relaxed 32 placings, and has a work of separation of 0.51 J/m² for this one", "Fe₂O₃ ends, before relaxing and in one cell of its face, in Fe, O₃ at 0.8 Å, Fe at 1.7 Å, Fe at 2.3 Å", "Sb ends, before relaxing and in one cell of its face, in Sb, Sb at 1.5 Å", "the potential has no spin, and was given Ga in place of Fe"], "other_endings": [], "bonding": "shortest distance across 2.67 Å (Sb–Fe, the film's atom first); contacts within 1.17 times their covalent radii and 0.7 Å of both atoms' shortest: Sb–Fe 3.1 per nm² at 2.67–3.15 Å", "magnetism": ["bulk Fe₂O₃ is antiferromagnetic, with 3.9 µB on Fe, which came lowest from 10 collinear starts in VASP's r²SCAN before it was relaxed, by 102 meV for each magnetic atom; longer and non-collinear orders weren't tried, and the real crystal's may differ", "in our DFT code's spheres, which differ from VASP's, its magnetic atoms nearest the interface have 3.3 µB on Fe, against 3.3 µB on Fe at the bare face; inside the slab they have 3.7 µB on Fe", "Fe₂O₃'s cells are counted as magnetic ones, and its slab's moments needn't cancel", "with spins started as in the bulk, the joined cell has −0.1 µB, and its parts 0.0"], "moments_of_the_structures_atoms_bohr_magnetons": [3.33, -0.02, -0.02, -0.02, -3.63, -3.76, 0.04, 0.03, 0.03, 3.68, 3.69, 0.0, 0.0, 0.0, -3.68, -3.69, -0.0, -0.0, -0.0, 3.69, 3.69, -0.0, 0.0, -0.0, -3.69, -3.69, -0.0, 0.0, -0.0, 3.69, 3.69, -0.0, 0.0, 0.0, -3.69, -3.69, -0.0, -0.0, -0.0, 3.69, 3.69, 0.02, 0.03, 0.02, -3.75, -3.63, -0.03, -0.03, -0.02, 3.29, 3.33, -0.02, -0.02, -0.02, -3.63, -3.76, 0.04, 0.03, 0.03, 3.68, 3.69, 0.0, 0.0, 0.0, -3.68, -3.69, 0.0, -0.0, -0.0, 3.69, 3.69, -0.0, -0.0, 0.0, -3.69, -3.69, -0.0, -0.0, -0.0, 3.69, 3.69, 0.0, -0.0, 0.0, -3.69, -3.69, -0.0, -0.0, -0.0, 3.69, 3.69, 0.06, 0.02, 0.06, -3.75, -3.63, -0.02, -0.03, -0.03, 3.45, 3.33, -0.02, -0.02, -0.02, -3.63, -3.76, 0.04, 0.03, 0.03, 3.68, 3.69, 0.0, 0.0, 0.0, -3.68, -3.69, -0.0, -0.0, -0.0, 3.69, 3.69, 0.0, -0.0, -0.0, -3.69, -3.69, 0.0, -0.0, 0.0, 3.69, 3.69, 0.0, 0.0, -0.0, -3.69, -3.69, 0.01, 0.01, 0.01, 3.69, 3.68, 0.03, 0.06, 0.03, -3.75, -3.63, -0.03, -0.02, -0.03, 3.26, 0.0, 0.0, 0.0, -0.0, 0.01, -0.0, 0.02, -0.0, 0.0, -0.0, 0.01, -0.0, 0.01, -0.0, 0.02, -0.0, 0.0, -0.0, 0.01, -0.0, 0.01, -0.0, 0.02, 0.01, 0.0, 0.0, 0.01, -0.0, 0.01, -0.0, 0.04, -0.0], "structure": {"cell_A": [[0.0, 8.647, 0.0], [-7.489, -4.324, 0.0], [0.0, 0.0, 50.4]], "symbols": "Fe O O O Fe Fe O O O Fe Fe O O O Fe Fe O O O Fe Fe O O O Fe Fe O O O Fe Fe O O O Fe Fe O O O Fe Fe O O O Fe Fe O O O Fe Fe O O O Fe Fe O O O Fe Fe O O O Fe Fe O O O Fe Fe O O O Fe Fe O O O Fe Fe O O O Fe Fe O O O Fe Fe O O O Fe Fe O O O Fe Fe O O O Fe Fe O O O Fe Fe O O O Fe Fe O O O Fe Fe O O O Fe Fe O O O Fe Fe O O O Fe Fe O O O Fe Fe O O O Fe Fe O O O Fe Sb Sb Sb Sb Sb Sb Sb Sb Sb Sb Sb Sb Sb Sb Sb Sb Sb Sb Sb Sb Sb Sb Sb Sb Sb Sb Sb Sb Sb Sb Sb Sb", "substrate_atoms": 150, "positions_from_the_learned_potential_A": [[-4.99, 0.0, 7.0], [-1.67, 2.76, 7.13], [-4.05, 1.5, 7.13], [-1.77, 0.06, 7.13], [-4.99, 2.88, 8.01], [-2.5, 1.44, 8.37], [-5.77, 1.54, 9.36], [-3.45, 2.88, 9.36], [-5.76, 4.22, 9.36], [-2.5, 4.32, 10.23], [-4.99, 2.88, 10.77], [-4.23, 1.33, 11.61], [-1.53, 0.0, 11.61], [-6.72, 3.0, 11.61], [-2.5, 1.44, 12.44], [-4.99, 0.0, 13.06], [-3.26, 0.11, 13.89], [-0.96, 1.44, 13.89], [-3.26, 2.77, 13.89], [-4.99, 2.88, 14.73], [-2.5, 1.44, 15.34], [-4.23, 4.21, 16.18], [-6.53, 2.88, 16.18], [-4.23, 1.55, 16.18], [-2.5, 4.32, 17.01], [-4.99, 2.88, 17.62], [-3.26, 3.0, 18.46], [-3.46, 0.0, 18.46], [-5.76, 1.33, 18.46], [-2.5, 1.44, 19.29], [-4.99, 0.0, 19.91], [-1.73, 2.77, 20.74], [-4.03, 1.44, 20.74], [-1.73, 0.11, 20.74], [-4.99, 2.88, 21.58], [-2.5, 1.44, 22.19], [-5.76, 1.55, 23.02], [-3.46, 2.88, 23.02], [-5.76, 4.21, 23.02], [-2.5, 4.32, 23.85], [-4.99, 2.88, 24.41], [-4.22, 1.32, 25.25], [-1.56, -0.01, 25.29], [-6.73, 3.0, 25.25], [-2.51, 1.45, 26.25], [-4.99, 0.03, 26.61], [-3.33, 0.13, 27.54], [-0.94, 1.37, 27.5], [-3.23, 2.81, 27.5], [-4.99, 2.88, 27.92], [-7.49, -4.32, 7.0], [-4.16, -1.56, 7.13], [-6.55, -2.82, 7.13], [-4.26, 4.39, 7.13], [-7.49, -1.44, 8.01], [-4.99, -2.88, 8.37], [-0.77, 1.54, 9.36], [-5.94, -1.44, 9.36], [-0.77, 4.22, 9.36], [-4.99, -0.0, 10.23], [-0.0, 2.88, 10.77], [-6.72, -3.0, 11.61], [-4.03, 4.32, 11.61], [-1.73, 3.0, 11.61], [-4.99, -2.88, 12.44], [-7.49, -4.32, 13.06], [-5.76, 4.44, 13.89], [-3.46, 5.76, 13.89], [-5.76, -1.55, 13.89], [-0.0, 2.88, 14.73], [-4.99, -2.88, 15.34], [-6.72, -0.11, 16.18], [-1.53, 2.88, 16.18], [-6.72, -2.77, 16.18], [-4.99, -0.0, 17.01], [-7.49, -1.44, 17.62], [-5.76, -1.33, 18.46], [-5.95, 4.32, 18.46], [-0.77, 1.33, 18.46], [-4.99, -2.88, 19.29], [-7.49, -4.32, 19.91], [-4.23, -1.55, 20.74], [-6.53, -2.88, 20.74], [-4.23, 4.44, 20.74], [-0.0, 2.88, 21.58], [-4.99, -2.88, 22.19], [-0.77, 1.55, 23.02], [-5.95, -1.44, 23.02], [-0.77, 4.21, 23.02], [-4.99, 0.0, 23.85], [-0.0, 2.88, 24.38], [-6.72, -2.97, 25.28], [-4.03, 4.33, 25.25], [-1.71, 2.98, 25.28], [-4.99, 5.75, 26.25], [-7.47, 4.31, 26.61], [-5.81, 4.44, 27.5], [-3.44, 5.7, 27.54], [-5.71, -1.5, 27.5], [-7.49, -1.44, 27.46], [-2.5, 4.32, 7.0], [-6.66, 2.76, 7.13], [-1.56, 5.82, 7.13], [-6.76, 0.06, 7.13], [-2.5, 7.21, 8.01], [-0.0, 5.76, 8.37], [-3.27, 5.87, 9.36], [-0.95, 7.2, 9.36], [-3.27, -0.1, 9.36], [-0.0, 8.65, 10.23], [-2.5, -1.44, 10.77], [-1.73, 5.65, 11.61], [-6.53, 0.0, 11.61], [-4.23, -1.33, 11.61], [-0.0, 5.76, 12.44], [-2.5, 4.32, 13.06], [-0.77, 4.44, 13.89], [-5.95, 1.44, 13.89], [-0.77, 7.09, 13.89], [-2.5, -1.44, 14.73], [-7.49, 1.44, 15.34], [-1.73, -0.11, 16.18], [-4.03, -1.44, 16.18], [-1.73, 5.88, 16.18], [-0.0, -0.0, 17.01], [-2.5, -1.44, 17.62], [-0.77, 7.32, 18.46], [-0.96, 4.32, 18.46], [-3.26, 5.65, 18.46], [-0.0, 5.76, 19.29], [-2.5, 4.32, 19.91], [-6.72, 2.77, 20.74], [-1.53, 5.76, 20.74], [-6.72, 0.11, 20.74], [-2.5, -1.44, 21.58], [-7.49, 1.44, 22.19], [-3.26, 5.88, 23.02], [-0.96, 7.21, 23.02], [-3.26, -0.11, 23.02], [-7.49, 4.32, 23.85], [-2.5, -1.44, 24.39], [-1.73, 5.68, 25.29], [-6.55, -0.01, 25.28], [-4.21, -1.34, 25.29], [-7.48, 1.46, 26.25], [-2.52, 4.31, 26.61], [-0.84, 4.45, 27.5], [-5.93, 1.39, 27.49], [-0.72, 7.15, 27.54], [-2.5, -1.44, 27.54], [-3.73, 5.01, 43.4], [-1.24, 5.01, 41.9], [-2.48, 7.17, 39.57], [-7.48, 2.85, 38.08], [-1.24, 5.01, 35.81], [-2.49, 7.17, 34.33], [-3.69, 5.06, 32.0], [-1.25, 5.06, 30.4], [-3.73, 0.69, 43.4], [-1.24, 0.69, 41.9], [-2.48, 2.85, 39.57], [-7.48, -1.48, 38.08], [-1.24, 0.68, 35.81], [-2.48, 2.85, 34.31], [-3.7, 0.62, 31.99], [-1.27, 0.64, 30.39], [-7.48, 2.85, 43.4], [-4.98, 2.85, 41.9], [-6.23, 5.01, 39.57], [-3.74, 5.01, 38.08], [-4.98, 2.85, 35.81], [-6.23, 5.01, 34.31], [-0.05, 7.18, 32.0], [-4.98, 2.85, 30.68], [-7.48, -1.47, 43.4], [-4.98, -1.47, 41.9], [-6.23, 0.69, 39.57], [-3.74, 0.68, 38.08], [-4.98, -1.48, 35.81], [-6.24, 0.68, 34.31], [-7.48, -1.48, 31.87], [-4.93, -1.49, 30.39]], "relaxed_positions_A": [[-4.99, 0.0, 7.0], [-1.67, 2.76, 7.13], [-4.05, 1.5, 7.13], [-1.77, 0.06, 7.13], [-4.99, 2.88, 8.01], [-2.5, 1.44, 8.37], [-5.77, 1.54, 9.36], [-3.45, 2.88, 9.36], [-5.76, 4.22, 9.36], [-2.5, 4.32, 10.23], [-4.99, 2.88, 10.77], [-4.23, 1.33, 11.61], [-1.53, 0.0, 11.61], [-6.72, 3.0, 11.61], [-2.5, 1.44, 12.44], [-4.99, 0.0, 13.06], [-3.26, 0.11, 13.89], [-0.96, 1.44, 13.89], [-3.26, 2.77, 13.89], [-4.99, 2.88, 14.73], [-2.5, 1.44, 15.34], [-4.23, 4.21, 16.18], [-6.53, 2.88, 16.18], [-4.23, 1.55, 16.18], [-2.5, 4.32, 17.01], [-4.99, 2.88, 17.62], [-3.26, 3.0, 18.46], [-3.46, 0.0, 18.46], [-5.76, 1.33, 18.46], [-2.5, 1.44, 19.29], [-4.99, 0.0, 19.91], [-1.73, 2.77, 20.74], [-4.03, 1.44, 20.74], [-1.73, 0.11, 20.74], [-4.99, 2.88, 21.58], [-2.5, 1.44, 22.19], [-5.76, 1.55, 23.02], [-3.46, 2.88, 23.02], [-5.76, 4.21, 23.02], [-2.51, 4.34, 23.87], [-4.99, 2.88, 24.47], [-4.22, 1.32, 25.32], [-1.55, 0.01, 25.32], [-6.73, 2.99, 25.32], [-2.52, 1.4, 26.33], [-4.97, 0.01, 26.73], [-3.31, 0.07, 27.62], [-0.93, 1.38, 27.61], [-3.26, 2.82, 27.58], [-4.99, 2.88, 28.08], [-7.49, -4.32, 7.0], [-4.16, -1.56, 7.13], [-6.55, -2.82, 7.13], [-4.26, 4.39, 7.13], [-7.49, -1.44, 8.01], [-4.99, -2.88, 8.37], [-0.77, 1.54, 9.36], [-5.94, -1.44, 9.36], [-0.77, 4.22, 9.36], [-4.99, -0.0, 10.23], [-0.0, 2.88, 10.77], [-6.72, -3.0, 11.61], [-4.03, 4.32, 11.61], [-1.73, 3.0, 11.61], [-4.99, -2.88, 12.44], [-7.49, -4.32, 13.06], [-5.76, 4.44, 13.89], [-3.46, 5.76, 13.89], [-5.76, -1.55, 13.89], [0.0, 2.88, 14.73], [-4.99, -2.88, 15.34], [-6.72, -0.11, 16.18], [-1.53, 2.88, 16.18], [-6.72, -2.77, 16.18], [-4.99, 0.0, 17.01], [-7.49, -1.44, 17.62], [-5.76, -1.33, 18.46], [-5.95, 4.32, 18.46], [-0.77, 1.33, 18.46], [-4.99, -2.88, 19.29], [-7.49, -4.32, 19.91], [-4.23, -1.55, 20.74], [-6.53, -2.88, 20.74], [-4.23, 4.44, 20.74], [0.0, 2.88, 21.58], [-4.99, -2.88, 22.19], [-0.77, 1.55, 23.02], [-5.95, -1.44, 23.02], [-0.77, 4.21, 23.02], [-4.97, -0.0, 23.88], [-0.0, 2.88, 24.38], [-6.72, -2.91, 25.39], [-4.03, 4.33, 25.31], [-1.66, 2.94, 25.39], [-4.95, 5.76, 26.32], [-7.49, 4.29, 26.73], [-5.8, 4.41, 27.58], [-3.4, 5.74, 27.61], [-5.73, -1.49, 27.61], [-7.49, -1.44, 27.17], [-2.5, 4.32, 7.0], [-6.66, 2.76, 7.13], [-1.56, 5.82, 7.13], [-6.76, 0.06, 7.13], [-2.5, 7.21, 8.01], [-0.0, 5.76, 8.37], [-3.27, 5.87, 9.36], [-0.95, 7.2, 9.36], [-3.27, -0.1, 9.36], [-0.0, 8.65, 10.23], [-2.5, -1.44, 10.77], [-1.73, 5.65, 11.61], [-6.53, 0.0, 11.61], [-4.23, -1.33, 11.61], [0.0, 5.76, 12.44], [-2.5, 4.32, 13.06], [-0.77, 4.44, 13.89], [-5.95, 1.44, 13.89], [-0.77, 7.09, 13.89], [-2.5, -1.44, 14.73], [-7.49, 1.44, 15.34], [-1.73, -0.11, 16.18], [-4.03, -1.44, 16.18], [-1.73, 5.88, 16.18], [0.0, 0.0, 17.01], [-2.5, -1.44, 17.62], [-0.77, 7.32, 18.46], [-0.96, 4.32, 18.46], [-3.26, 5.65, 18.46], [0.0, 5.76, 19.29], [-2.5, 4.32, 19.91], [-6.72, 2.77, 20.74], [-1.53, 5.76, 20.74], [-6.72, 0.11, 20.74], [-2.5, -1.44, 21.58], [-7.49, 1.44, 22.19], [-3.26, 5.88, 23.02], [-0.96, 7.21, 23.02], [-3.26, -0.11, 23.02], [-7.5, 4.31, 23.88], [-2.5, -1.44, 24.49], [-1.71, 5.66, 25.31], [-6.61, -0.04, 25.39], [-4.23, -1.35, 25.32], [-7.51, 1.48, 26.32], [-2.52, 4.33, 26.72], [-0.84, 4.43, 27.61], [-5.91, 1.42, 27.58], [-0.79, 7.15, 27.62], [-2.5, -1.45, 28.19], [-3.71, 5.06, 43.39], [-1.21, 5.06, 41.89], [-2.46, 7.22, 39.57], [-7.45, 2.89, 38.08], [-1.21, 5.05, 35.81], [-2.47, 7.2, 34.33], [-3.69, 5.07, 32.06], [-1.33, 5.14, 30.32], [-3.71, 0.73, 43.39], [-1.21, 0.73, 41.89], [-2.46, 2.89, 39.57], [-7.45, -1.43, 38.08], [-1.21, 0.73, 35.81], [-2.46, 2.87, 34.27], [-3.7, 0.6, 32.03], [-1.31, 0.59, 30.33], [-7.45, 2.89, 43.39], [-4.95, 2.9, 41.89], [-6.2, 5.05, 39.57], [-3.71, 5.05, 38.08], [-4.96, 2.89, 35.81], [-6.23, 5.05, 34.27], [-0.09, 7.18, 32.03], [-4.99, 2.84, 30.75], [-7.45, -1.43, 43.39], [-4.95, -1.43, 41.89], [-6.2, 0.73, 39.57], [-3.71, 0.73, 38.08], [-4.96, -1.43, 35.81], [-6.21, 0.72, 34.29], [-7.47, -1.46, 31.67], [-4.83, -1.53, 30.32]], "largest_force_eV_per_A": 0.05}, "notes_on_the_results": {"warnings": ["Sb has few states at its Fermi level, which its faces, strain or doping can therefore move, and it's calculated without spin–orbit coupling. On this k-mesh its slab shows a gap of 0.16 eV, within which that level is unsure, and the standard errors allow half of it.", "The joined cell has rearranged, moving an atom of Fe in Fe₂O₃ by 1.3 Å, and another search could end elsewhere."]}, "run_times": ["structure search with the learned potential PET-MAD and D3 (182 atoms): 565 s on 16 vCPUs (AMD EPYC).", "r²SCAN+rVV10 potentials and edges of a bulk crystal in our DFT code (10 atoms): 8 s on 16 vCPUs (AMD EPYC).", "HSE06 band edges of a bulk crystal in our DFT code (10 atoms): 16 s on 16 vCPUs (AMD EPYC).", "r²SCAN+rVV10 relaxation of a slab in our DFT code, 3 runs (32 to 182 atoms): 112 to 1,689 s each on 16 vCPUs (AMD EPYC).", "r²SCAN+rVV10 single point of a slab in our DFT code, 2 runs (150 to 182 atoms): 347 to 502 s each on 60 vCPUs (AMD EPYC).", "r²SCAN+rVV10 single point of a slab in our DFT code (32 atoms): 23 s on 16 vCPUs (AMD EPYC)."]}